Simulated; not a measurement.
{"series": "Single impacts of H at 5 eV on a rearranged form of bare β-Si₃N₄(0001), along the normal", "what_changes": "the aim", "about": "These values are gathered from the members' own records, and the series may have further members that aren't given here. A pair of members is compared in the methods that have both. The methods disagree on it if two put it in opposite orders, each by more than any stated margin, and it's otherwise too close to tell if one is within that margin. Signs are counted likewise. A percentage is null where the mean size is within the margin. Agreement between methods doesn't show that they're right.", "quantities": [{"quantity": "the share of its energy that the projectile takes away, in %", "methods_and_checks": ["Each value is from one trajectory of a neutral atom into a slab at rest, by Born–Oppenheimer dynamics in VASP in the functional that is named. It hasn't been checked against measurements. The periodic cells are small, which can change what leaves and the damage. Such cells were tested against much larger ones with Ar, on a learned potential. Where either cell lost an atom off its top, both lost as many in about 70%. The counts of broken bonds differed by 28% of their mean. Bonds are judged by distance."], "members": [{"member": "a point 0.1 Å from the highest Si atom", "note": "In r²SCAN: The H is reflected, and keeps 4.47 eV (89.5% of its energy). Nothing else leaves within 76 fs. No bond is left broken or new.", "r²SCAN": 89.5, "PBEsol": 89.7, "RPBE": 90.1}, {"member": "point 1 of an evenly scattered sequence", "note": "In r²SCAN: The H is reflected, and keeps 4.50 eV (90.0% of its energy). Nothing else leaves within 87 fs. No bond is left broken or new. Its own record lists a doubt.", "r²SCAN": 90.0, "PBEsol": 90.9, "RPBE": 91.1}], "agreement": {"margin": 1.0, "all methods": {"on_each_member's_sign": {"agree": 2, "disagree": 0}, "on_each_pair's_order": {"agree": 0, "disagree": 0, "too_close_to_tell": 1}}, "PBEsol against r²SCAN": {"on_each_member's_sign": {"agree": 2, "disagree": 0}, "on_each_pair's_order": {"agree": 0, "disagree": 0, "too_close_to_tell": 1}, "mean_difference": 0.55, "mean_absolute_difference_as_percent_of_the_mean_size": 0.6, "mean_absolute_difference_in_changes_between_members_as_percent_of_their_mean_size": null}, "RPBE against r²SCAN": {"on_each_member's_sign": {"agree": 2, "disagree": 0}, "on_each_pair's_order": {"agree": 0, "disagree": 0, "too_close_to_tell": 1}, "mean_difference": 0.85, "mean_absolute_difference_as_percent_of_the_mean_size": 0.9, "mean_absolute_difference_in_changes_between_members_as_percent_of_their_mean_size": null}}}, {"quantity": "the projectile's greatest depth beneath the host's highest atom, in Å", "methods_and_checks": ["Each value is from one trajectory of a neutral atom into a slab at rest, by Born–Oppenheimer dynamics in VASP in the functional that is named. It hasn't been checked against measurements."], "members": [{"member": "a point 0.1 Å from the highest Si atom", "r²SCAN": -0.4, "PBEsol": -0.39, "RPBE": -0.36}, {"member": "point 1 of an evenly scattered sequence", "note": "Its own record lists a doubt.", "r²SCAN": 0.92, "PBEsol": 0.95, "RPBE": 1.0}], "agreement": {"margin": 0.1, "all methods": {"on_each_member's_sign": {"agree": 2, "disagree": 0}, "on_each_pair's_order": {"agree": 1, "disagree": 0}}, "PBEsol against r²SCAN": {"on_each_member's_sign": {"agree": 2, "disagree": 0}, "on_each_pair's_order": {"agree": 1, "disagree": 0}, "mean_difference": 0.02, "mean_absolute_difference_as_percent_of_the_mean_size": 3.0, "mean_absolute_difference_in_changes_between_members_as_percent_of_their_mean_size": 1.5}, "RPBE against r²SCAN": {"on_each_member's_sign": {"agree": 2, "disagree": 0}, "on_each_pair's_order": {"agree": 1, "disagree": 0}, "mean_difference": 0.06, "mean_absolute_difference_as_percent_of_the_mean_size": 9.1, "mean_absolute_difference_in_changes_between_members_as_percent_of_their_mean_size": 3.0}}}, {"quantity": "the greatest kinetic energy of any of the slab's atoms, in eV", "methods_and_checks": ["Each value is from one trajectory of a neutral atom into a slab at rest, by Born–Oppenheimer dynamics in VASP in the functional that is named. It hasn't been checked against measurements."], "members": [{"member": "a point 0.1 Å from the highest Si atom", "r²SCAN": 0.39, "PBEsol": 0.41, "RPBE": 0.38}, {"member": "point 1 of an evenly scattered sequence", "note": "Its own record lists a doubt.", "r²SCAN": 0.21, "PBEsol": 0.23, "RPBE": 0.2}], "agreement": {"margin": 0.2, "all methods": {"on_each_member's_sign": {"agree": 1, "disagree": 0, "too_close_to_tell": 1}, "on_each_pair's_order": {"agree": 0, "disagree": 0, "too_close_to_tell": 1}}, "PBEsol against r²SCAN": {"on_each_member's_sign": {"agree": 2, "disagree": 0}, "on_each_pair's_order": {"agree": 0, "disagree": 0, "too_close_to_tell": 1}, "mean_difference": 0.02, "mean_absolute_difference_as_percent_of_the_mean_size": 6.7, "mean_absolute_difference_in_changes_between_members_as_percent_of_their_mean_size": null}, "RPBE against r²SCAN": {"on_each_member's_sign": {"agree": 1, "disagree": 0, "too_close_to_tell": 1}, "on_each_pair's_order": {"agree": 0, "disagree": 0, "too_close_to_tell": 1}, "mean_difference": -0.01, "mean_absolute_difference_as_percent_of_the_mean_size": 3.3, "mean_absolute_difference_in_changes_between_members_as_percent_of_their_mean_size": null}}}, {"quantity": "the potential energy at the step with the greatest force on the projectile, in eV", "methods_and_checks": ["Single points in VASP on structures from one r²SCAN trajectory for each member, counted from the slab at rest and the projectile far away. All the methods share those structures, and what an impact leaves is partly chance, so their agreement doesn't make a jump between members a trend. No such energy has been checked against a measurement."], "members": [{"member": "a point 0.1 Å from the highest Si atom", "r²SCAN": 4.85, "r²SCAN+rVV10": 4.83, "PBEsol": 4.8, "RPBE": 5.04, "HSE06": 5.11}, {"member": "point 1 of an evenly scattered sequence", "note": "Its own record lists a doubt.", "r²SCAN": 4.15, "r²SCAN+rVV10": 4.12, "PBEsol": 4.0, "RPBE": 4.33}], "agreement": {"margin": 0.2, "all methods": {"on_each_member's_sign": {"agree": 2, "disagree": 0}, "on_each_pair's_order": {"agree": 1, "disagree": 0}}, "r²SCAN+rVV10 against r²SCAN": {"on_each_member's_sign": {"agree": 2, "disagree": 0}, "on_each_pair's_order": {"agree": 1, "disagree": 0}, "mean_difference": -0.025, "mean_absolute_difference_as_percent_of_the_mean_size": 0.6, "mean_absolute_difference_in_changes_between_members_as_percent_of_their_mean_size": 1.4}, "PBEsol against r²SCAN": {"on_each_member's_sign": {"agree": 2, "disagree": 0}, "on_each_pair's_order": {"agree": 1, "disagree": 0}, "mean_difference": -0.1, "mean_absolute_difference_as_percent_of_the_mean_size": 2.2, "mean_absolute_difference_in_changes_between_members_as_percent_of_their_mean_size": 14.3}, "RPBE against r²SCAN": {"on_each_member's_sign": {"agree": 2, "disagree": 0}, "on_each_pair's_order": {"agree": 1, "disagree": 0}, "mean_difference": 0.185, "mean_absolute_difference_as_percent_of_the_mean_size": 4.1, "mean_absolute_difference_in_changes_between_members_as_percent_of_their_mean_size": 1.4}}}]}